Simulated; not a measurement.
{"formula": "BaAgCmSe3", "space_group": "Cmcm", "property": "magnetic ground state among collinear orders", "method": {"name": "r²SCAN+rVV10", "program": "dft", "known_error": "On compounds of Ce, Yb and the actinides in our tests, it told rightly whether a magnet has a net moment or is an antiferromagnet in 29 of 41, and gave moments to 30 of 43 that have no magnetic order."}, "notes": ["The moments are spins alone, and a site's is that within a sphere whose radius is about 0.4 of its atom's shortest bond.", "The values with spin–orbit coupling rest on a further run, with no atom moved and the spins started along c. All the others leave it out.", "Nearly all the compounds of Cm from which the hull is built are copies of like elements' compounds, so a missing competing phase is likelier than usual.", "The gap in r²SCAN+rVV10 is typically 20 to 30% too narrow, by our tests.", "With spin–orbit coupling a gap in r²SCAN+rVV10 is usually too narrow, so it needn't be nearer the real one than the gap without."], "caution": "Some of these results are doubtful; see the notes after them.", "values": {"magnetic_order": "antiferromagnetic", "kind_of_order_is_decided_in_this_method": true, "net_moment_μB_per_formula_unit": 0.0, "site_moments_μB": {"Cm": [6.75, -6.75]}, "with_spin_orbit": {"sizes_of_spin_moments_μB": {"Cm": 6.58}}, "without_it_on_the_same_k_points": {"sizes_of_spin_moments_μB": {"Cm": 6.74}}, "list_of_orders": [{"order": "the ground state's order (spins opposed in all of the Cm–Cm pairs at 4.30 Å, all at 5.40 Å and half at 7.39 Å)", "energy_meV_per_magnetic_atom": -3.7}, {"order": "spins opposed in all of the Cm–Cm pairs at 4.30 Å, half at 5.40 Å and half at 7.39 Å", "energy_meV_per_magnetic_atom": -3.6}, {"order": "spins opposed in all of the Cm–Cm pairs at 4.30 Å, none at 5.40 Å and half at 7.39 Å", "energy_meV_per_magnetic_atom": -3.4}, {"order": "spins opposed in none of the Cm–Cm pairs at 4.30 Å, all at 5.40 Å and all at 7.39 Å", "energy_meV_per_magnetic_atom": -1.7}, {"order": "parallel spins", "energy_meV_per_magnetic_atom": 0}]}, "structure": {"cell": {"a": 4.296, "b": 14.134, "c": 10.801}, "sites": [["Ag", "4c", 0, 0.4697, 0.25], ["Ba", "4c", 0, 0.7502, 0.25], ["Cm", "4a", 0, 0, 0], ["Se", "4c", 0, 0.0799, 0.25], ["Se", "8f", 0, 0.3614, 0.0532]], "relaxed_in": "r²SCAN+rVV10", "starting_structure": "a guess, made by putting other elements into another crystal's structure, with its cell estimated from like compounds, by learned potentials and a fit to DFT's volumes"}, "ground_state": {"method": "r²SCAN+rVV10", "program": "dft", "energy_above_hull_meV_per_atom": 0}, "notes_on_the_results": {"notes": ["By their coarse meshes of k-points, the list's energies can be several meV off.", "Spins are opposed in all of the Cm–Cm pairs at 4.30 Å and in all at 5.40 Å. The spins form alternating (112) layers, 3.3 Å apart.", "This is the lowest state found from nine collinear starts. The list's distances and energies, per Cm, are from rougher runs with fewer k-points, on the structure relaxed from parallel spins. With the full k-points, and relaxed only where that promised a gain, this state lies 3.3 meV per Cm below parallel spins. Relaxing this order promised next to no gain, so its structure is the one to which the parallel start relaxed. The list leaves out further states, from −1.7 up.", "The ground state's band edges weren't searched for again with spin–orbit coupling, so its gap with that may be too wide."]}}